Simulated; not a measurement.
{"film": "amorphous InGaZnO₄ of low density (5.24 g/cm³)", "defect": "a doubly ionised oxygen vacancy", "series": "Oxygen vacancies in whole cells of amorphous In–Ga–Zn oxides, from film to film", "method": "Plane-wave PAW DFT in our DFT code, at the one k-point (¼, ¼, ¼) and at the film's own fixed lattice. r²SCAN found the structures, with the middle of a smooth cutoff at 330 eV in the searches and then at 540 eV. HSE06, DD-PBE0 and HISS are single points at those structures, at 510 eV. DD-PBE0 has 1/ε∞ = 0.307 of exact exchange, by the film's calculated ε∞, and HISS is a double range-separated hybrid. An even number of electrons was relaxed without spin, and then tested for a lower magnetic state in r²SCAN, but not in the hybrids. \"HSE06, relaxed\" has each structure converged again in HSE06. The search alone was at the k-point (½, ½, ½). A site is named by the metals about its O in the perfect film. A vacancy's site is the O's place that is left over when all O are matched to those by the least movement. The vacancy was relaxed at every O, and again with each near O halfway into it. Further starts came from a learned potential, which relaxed nine hard shakes at every O, and annealed the 16 lowest sites for 16 ps at up to 900 K. The neutral vacancy was relaxed at every O and about the lowest ionised forms, with metals drawn together, but had no anneal of its own, which may raise the level. A neutral form counts only if it keeps its electrons, though one that gives them to the conduction band may lie lower. A minimum or a hop wasn't kept if its atoms that move over 0.5 Å (16 or more, for a neutral form) form a chain across the cell, and so join their own images. A glass can relax for good when it's disturbed. So at low or limiting minima the defect was undone and the film relaxed, and any gain of over 0.05 eV was added back there, and at each minimum that is nearer to that film than to the first. That test can miss a gain, so a low site may still owe some of its depth to one. It can also find a gain that a form hadn't taken, which puts that form too high. A vacancy's O was put back in its own place and in other holes, 24 of them for the lowest sites. Hops between those minima were then tried in rounds, the likeliest to carry the flow first, by nudged elastic bands, and each saddle was converged and relaxed down both sides. It gets the lesser of their gains, and lies no lower than either. A converged elastic band also joins its own ends, at its top, and a low one that failed to was run longer, with twice the images. A band can step over a narrow saddle or a gain, or pass through a minimum or a hop that spans the cell, and so may join its ends too low. A minimum's chain across the cell was counted from the first film. But once the search had ended, up to two refused minima of charge +2 were tested further, if they lay over 0.05 eV under the lowest and had no chain as counted from a film that had relaxed for good. Each was kept if it stayed that low after more tests for a gain, and also after allowing for its change against plain vacancies in a cell four times as large. A gain that those tests found was also added back at any kept minimum that is nearer to its film than to every earlier one. The long-range barrier is the top of the lowest way that was found from a site to its own periodic image, over the cell's lowest site, without the zero-point energy. The diffusivity D is that of one defect in equilibrium on the whole periodic network, as the mean of three axes. The search aims at the lowest way in any direction, so D is often that of one channel, which repeats from cell to cell. Rates are from harmonic transition-state theory with quantum modes and no thermal expansion, times Skodje and Truhlar's tunnelling factor for a parabolic barrier. A prefactor is one saddle's rate divided by exp(−barrier/kT), so it includes the zero-point energy, which the barrier leaves out. Every method's rate has r²SCAN's prefactor, in which any other mode within 15 cm⁻¹ of zero counts as 15. The modes are the whole cell's, at the search's settings. A site's share of the time includes its vibrations' free energy, and a rate from the lowest site counts only for that site's share. Only the sites and saddles that matter most were converged at 540 eV, and have their own hybrids and modes. The rest keep the search's energies, moved as those moved on average, though a hybrid can reorder them by a few tenths of an eV. A linear fit of ours, of the hybrids' energies to interatomic distances, then picked any further minima of charge +2 that a hybrid might put under the lowest, and up to three of those were converged too. One was passed over if it lay in another relaxed film, or if its own or a neighbour's undoing showed a gain in r²SCAN, or by that fit one of over half its depth in a hybrid. No value is the fit's. It also picked saddles to converge, where their assumed heights made a hybrid's way across seem too low or too high. A step's free energy is never taken as lower than that of either end. Where unconverged minima more than halved D in that way, the weightiest were converged too. A missed hop would make D too low, and a missed deeper site too high. A real film also has rarer and deeper sites than one cell, and other defects that trap, so fewer defects should move more slowly there. A formation energy has the Fermi level at the same method's conduction edge, with the atoms at rest, counts O from ½O₂ and H from ½H₂, and has Kumagai and Oba's correction for a charge's images, as the mean over the cell's converged structures at that charge. The level is the Fermi level at which the lowest forms that were found at the two charges tie, wherever they lie in the cell. It's counted from that edge, so one in the gap is negative. D is the vacancy's, as the net flow of O that it carries, and not a tracer's. D at the edge is for the Fermi level at the conduction edge, if the ionised vacancy freely becomes the cell's lowest neutral one, which is assumed not to move. That one's hops would raise it, and a lower neutral form would lower it. It leaves out the charge +1, and the change in vibrations between those two. In, Ga and Zn count as bonded to O within 2.65, 2.35 and 2.5 Å, and to H within 2.45, 2.2 and 2.25. A bond to O is broken or made if it passes that by 0.15 Å on both sides.", "film's_making": "The film is modelled by 8 cubic, periodic and stoichiometric cells of 168 atoms, with no surface and no hydrogen of their own. A learned potential cooled each from a melt, at 10 K/ps from 1,900 to 700 K, in a swollen box that it then released, which left it less dense, with wider voids. r²SCAN relaxed the cells to zero pressure, though a cube keeps a shear stress of about 1 GPa, and aged them: it put a vacancy (neutral, and +2) or a proton at each O, or a hydride beside each metal atom, relaxed, undid that and relaxed again, and kept any form that was over 0.04 eV lower with no O–O or metal–metal bond. A wider search can still find lower ones. A sputtered or ALD film isn't made so, and its structure may differ.", "known_errors": "An ionised vacancy's change fills much of so small a cell, so one cell's figures are rough. In six cells of different compositions, r²SCAN's search went on with more starts at every O, about 65% more hops and a longer anneal at 1,000 K. That found a lower way across in three, by 0.10 to 0.32 eV, and moved the barrier by 0.13 eV (root mean square; 9%) and D at 300 °C by 0.9 of a decade. In 12 cells the lowest site and the two weightiest saddles were converged again in a cell eight times as large, in r²SCAN at the lower cutoff and with no new search. The heights of 19 saddles moved by 0.27 eV (root mean square; 19% of the mean barrier), and by up to 0.8, while 5 didn't converge. None of those cells was of lowered density. A minimum that is nearer to several relaxed films than to the first takes the greatest of their gains, which may be too much. At the search's own sites every method takes r²SCAN's gain, which the lowest has in about a third of the cells. Some of a site's depth in a hybrid may be a gain of the film's that r²SCAN lacks. The remaining tests were of single hops in such films. At the full cutoff and with opposite finite differences, 12 hops' r²SCAN prefactors moved by 0.08 of a decade (root mean square; 20%), but the harmonic approximation itself wasn't tested. At the same structures, 31 r²SCAN barriers differed in VASP by 0.05 eV (root mean square; 6%). Against the RPA at the same structures, 36 barriers of defects with H were on average 12% lower in r²SCAN, and 7 to 8% in HSE06 and DD-PBE0, while HISS's scattered by 12%. For 24 of bare vacancies, the root mean square difference was 5% in HSE06 and DD-PBE0, 10% in r²SCAN and 14% in HISS.", "lab_check": "We found no measured barrier or rate that is known to be this defect's, so these values are unchecked. Models of films' anneals and transistors' drift that were built on like calculations have missed their tests against measurements.", "cell": {"name": "cell 1", "atoms": "In24 Ga24 Zn24 O96", "side_Å": 13.43, "film's_density_g/cm³": 5.24, "defects_per_cm³": "4e+20"}, "search": "691 relaxations and 630 tried hops gave 555 minima and 326 saddles that were kept. Of those, 7 sites and 13 tops were converged at 540 eV and kept, which in r²SCAN at 300 °C have 88% of the defect's time and 74% of the resistance. The main ones are given.", "lowest_sites": [{"site": "O 140 (In2Ga)", "film's_change": {"furthest_move": "Zn by 1.26 Å", "move_over_0.5_Å": "4 Zn, 10 O, 2 In and 2 Ga", "bonds_broken": "2 In–O, 1 Ga–O and 3 Zn–O", "bonds_made": "4 In–O, 2 Ga–O and 4 Zn–O"}, "over_the_lowest_eV": {"r²SCAN": 0.0, "HSE06": 0.0, "DD-PBE0": 0.0, "HISS": 0.1, "HSE06, relaxed": 0.02}, "share_of_the_defect's_time_in_r²SCAN": {"100 °C": "6%", "400 °C": "2%"}}, {"site": "O 140 (In2Ga)", "film's_change": {"furthest_move": "Zn by 1.30 Å", "move_over_0.5_Å": "4 Zn, 9 O, 2 Ga and 1 In", "bonds_broken": "1 In–O, 1 Ga–O and 3 Zn–O", "bonds_made": "3 In–O, 3 Ga–O and 3 Zn–O"}, "over_the_lowest_eV": {"r²SCAN": 0.03, "HSE06": 0.05, "DD-PBE0": 0.03, "HISS": 0.17, "HSE06, relaxed": 0.05}, "share_of_the_defect's_time_in_r²SCAN": {"100 °C": "1%", "400 °C": "0%"}}, {"site": "O 97 (In2Zn)", "film's_change": {"furthest_move": "O by 1.49 Å", "move_over_0.5_Å": "13 O, 4 In, 4 Ga and 4 Zn", "bonds_broken": "7 In–O, 2 Ga–O and 1 Zn–O", "bonds_made": "9 In–O, 3 Ga–O and 3 Zn–O"}, "over_the_lowest_eV": {"r²SCAN": 0.06, "HSE06": 0.2, "DD-PBE0": 0.3, "HISS": 0.49, "HSE06, relaxed": 0.21}, "share_of_the_defect's_time_in_r²SCAN": {"100 °C": "63%", "400 °C": "23%"}, "notes": ["Here or in a minimum beside it the film itself has relaxed for good, for which 0.33 eV, from the search, was added to every method's energy."]}, {"site": "O 97 (In2Zn)", "film's_change": {"furthest_move": "In by 1.58 Å", "move_over_0.5_Å": "3 In, 5 O and 1 Ga", "bonds_broken": "4 In–O and 1 Ga–O", "bonds_made": "4 In–O, 1 Ga–O and 1 Zn–O"}, "over_the_lowest_eV": {"r²SCAN": 0.13, "HSE06": 0.14, "DD-PBE0": 0.12, "HISS": 0.12, "HSE06, relaxed": 0.15}, "share_of_the_defect's_time_in_r²SCAN": {"100 °C": "20%", "400 °C": "50%"}}, {"site": "O 81 (InGa2Zn)", "film's_change": {"furthest_move": "O by 1.17 Å", "move_over_0.5_Å": "6 O, 3 Zn and 1 In", "bonds_broken": "3 In–O and 2 Zn–O", "bonds_made": "1 In–O, 1 Ga–O and 3 Zn–O"}, "over_the_lowest_eV": {"r²SCAN": 0.14, "HSE06": 0.0, "DD-PBE0": 0.0, "HISS": 0.0, "HSE06, relaxed": 0.0}, "share_of_the_defect's_time_in_r²SCAN": {"100 °C": "1%", "400 °C": "3%"}}], "lowest_way_across_in_r²SCAN": {"steps": 18, "sites": "O 99 (In3), O 85 (InZn2), O 129 (In2Ga2), O 153 (InGa2), O 81 (InGa2Zn), O 140 (In2Ga), O 97 (In2Zn), O 99 (In3)"}, "limiting_steps": [{"step": "the film rearranges about the defect", "top": "a saddle", "sites": ["In3", "In2Zn"], "O_moves_Å": 1.32, "film's_change": {"furthest_move": "O by 1.32 Å", "move_over_0.5_Å": "4 O, 2 In, 1 Zn and 2 Ga", "bonds_broken": "1 In–O, 2 Ga–O and 1 Zn–O", "bonds_made": "1 In–O, 1 Ga–O and 1 Zn–O"}, "moving_O's_metals": "Zn at 1.93 Å (4 O), In at 2.03 Å (4 O)", "atoms_within_3.5_Å_of_the_moving_O_xyz": "O 0.00 0.00 0.00; Zn -0.10 1.55 1.14; In -0.05 -0.36 -1.99; In 2.67 0.53 -0.08; In -2.80 0.28 0.54; O 1.63 2.36 0.72; O -1.90 2.20 0.70; O 1.42 -1.81 -2.16; O -2.94 0.93 -1.48; O 2.42 1.74 -1.79", "imaginary_wavenumber_cm⁻¹": 173, "over_the_lowest_site_eV": {"r²SCAN": 1.36, "HSE06": 1.49, "DD-PBE0": 1.58, "HISS": 1.76, "HSE06, relaxed": 1.46}, "prefactor_from_r²SCAN's_lowest_site_THz": {"100 °C": 370.0, "200 °C": 370.0, "300 °C": 370.0, "400 °C": 370.0}, "share_of_the_network's_resistance_in_r²SCAN": {"100 °C": "33%", "400 °C": "27%"}}, {"step": "O moves into the vacancy", "top": "a saddle", "sites": ["In3", "InZn2"], "O_moves_Å": 1.61, "film's_change": {"furthest_move": "O by 1.61 Å", "move_over_0.5_Å": "3 O, 5 Zn and 3 In", "bonds_broken": "1 In–O, 1 Ga–O and 3 Zn–O", "bonds_made": "2 In–O and 2 Zn–O"}, "moving_O's_metals": "Zn at 1.94 Å (4 O), In at 2.06 Å (5 O)", "atoms_within_3.5_Å_of_the_moving_O_xyz": "O 0.00 0.00 0.00; Zn 0.51 1.83 0.42; In -0.63 -0.43 1.91; Zn -1.32 1.58 -1.69; O 0.73 1.18 2.36; In 2.60 -1.26 -0.42; O -1.58 -2.19 1.13; Ga -2.62 -1.40 -0.40; O -2.70 0.09 -1.54; O 0.41 1.81 -2.54; O 2.30 2.25 -0.40; O -1.45 -2.51 -1.51; Ga 2.17 1.53 -2.12; O 1.38 -2.92 -1.16; O 2.64 -0.26 -2.20; In -0.23 -3.47 0.06", "imaginary_wavenumber_cm⁻¹": 109, "over_the_lowest_site_eV": {"r²SCAN": 1.31, "HSE06": 1.3, "DD-PBE0": 1.36, "HISS": 1.48, "HSE06, relaxed": 1.31}, "prefactor_from_r²SCAN's_lowest_site_THz": {"100 °C": 200.0, "200 °C": 230.0, "300 °C": 250.0, "400 °C": 260.0}, "share_of_the_network's_resistance_in_r²SCAN": {"100 °C": "23%", "400 °C": "11%"}}, {"step": "O moves into the vacancy", "top": "a saddle", "sites": ["In2Zn", "In3"], "O_moves_Å": 1.78, "film's_change": {"furthest_move": "O by 1.78 Å", "move_over_0.5_Å": "3 O and 1 In", "bonds_broken": "2 In–O and 1 Ga–O", "bonds_made": "2 In–O"}, "moving_O's_metals": "Zn at 1.84 Å (4 O), In at 1.99 Å (4 O)", "atoms_within_3.5_Å_of_the_moving_O_xyz": "O 0.00 0.00 0.00; Zn -0.27 1.74 0.52; In 0.33 -0.14 -1.96; In 2.76 0.62 0.01; O 2.22 -0.85 -1.54; O 1.47 2.51 0.85; O -0.98 -1.74 -2.67; O -1.93 2.61 0.84; O -0.30 2.95 -1.62", "imaginary_wavenumber_cm⁻¹": 142, "over_the_lowest_site_eV": {"r²SCAN": 1.33, "HSE06": 1.4, "DD-PBE0": 1.49, "HISS": 1.73, "HSE06, relaxed": 1.41}, "prefactor_from_r²SCAN's_lowest_site_THz": {"100 °C": 560.0, "200 °C": 510.0, "300 °C": 490.0, "400 °C": 470.0}, "share_of_the_network's_resistance_in_r²SCAN": {"100 °C": "23%", "400 °C": "7%"}, "sets_the_barrier_in": ["r²SCAN"]}, {"step": "O moves into the vacancy", "top": "a saddle", "sites": ["InZn2", "InGaZn"], "O_moves_Å": 1.83, "film's_change": {"furthest_move": "O by 1.83 Å", "move_over_0.5_Å": "6 O, 1 In, 1 Ga and 2 Zn", "bonds_broken": "2 In–O, 1 Ga–O and 1 Zn–O", "bonds_made": "1 In–O, 1 Ga–O and 2 Zn–O"}, "moving_O's_metals": "Ga at 1.78 Å (4 O), Zn at 1.95 Å (4 O)", "atoms_within_3.5_Å_of_the_moving_O_xyz": "O 0.00 0.00 0.00; Ga -0.42 0.29 1.70; Zn 0.42 -1.78 -0.65; O -1.24 -1.65 -1.76; In -1.76 0.23 -2.35; O 0.58 1.89 2.22; Zn 0.88 2.97 0.60; O 0.54 -0.71 3.06; O 0.12 -3.22 0.64; O -1.98 0.27 2.64; Zn 0.63 -2.48 2.32; O 2.39 2.44 -0.50", "imaginary_wavenumber_cm⁻¹": 52, "over_the_lowest_site_eV": {"r²SCAN": 1.39, "HSE06": 1.37, "DD-PBE0": 1.37, "HISS": 1.57, "HSE06, relaxed": 1.39}, "prefactor_from_r²SCAN's_lowest_site_THz": {"100 °C": 0.86, "200 °C": 0.89, "300 °C": 0.91, "400 °C": 0.92}, "share_of_the_network's_resistance_in_r²SCAN": {"100 °C": "0%", "400 °C": "0%"}, "sets_the_barrier_in": ["HSE06", "DD-PBE0", "HISS", "HSE06, relaxed"]}], "long-range_barrier_eV": {"r²SCAN": 1.33, "HSE06": 1.37, "DD-PBE0": 1.37, "HISS": 1.57, "HSE06, relaxed": 1.39}, "its_range_across_methods": {"eV": 0.24, "percent_of_their_mean": 17}, "that_barrier_plus_the_lowest_site's_formation_energy_eV": {"r²SCAN": 3.75, "HSE06": 4.14, "DD-PBE0": 5.29, "HISS": 5.36, "HSE06, relaxed": 4.2}, "plainly_relaxed_vacancies_over_the_lowest_site_in_r²SCAN_eV": {"least": 0.21, "median": 1.75}, "level_(+2/0)_between_the_lowest_forms,_from_the_conduction_edge_eV": {"r²SCAN": 0.09, "HSE06": -0.2, "DD-PBE0": -0.72, "HISS": -0.55, "HSE06, relaxed": -0.21}, "diffusivity": {"100 °C": {"log10_of_D_in_cm²/s": {"r²SCAN": -18.8, "HSE06": -19.9, "DD-PBE0": -20.9, "HISS": -22.3, "HSE06, relaxed": -20.1}, "range_in_decades": 3.5, "log10_of_D_at_the_edge": {"r²SCAN": -18.8, "HSE06": -23.7, "DD-PBE0": -40.1, "HISS": -36.9, "HSE06, relaxed": -25.2}}, "200 °C": {"log10_of_D_in_cm²/s": {"r²SCAN": -15.2, "HSE06": -16.1, "DD-PBE0": -16.9, "HISS": -17.9, "HSE06, relaxed": -16.2}, "range_in_decades": 2.7, "log10_of_D_at_the_edge": {"r²SCAN": -15.2, "HSE06": -18.6, "DD-PBE0": -31.8, "HISS": -29.3, "HSE06, relaxed": -20.1}}, "300 °C": {"log10_of_D_in_cm²/s": {"HSE06": -13.7, "DD-PBE0": -14.2, "HISS": -15.1, "HSE06, relaxed": -13.7}, "range_in_decades": 2.1}, "400 °C": {"log10_of_D_in_cm²/s": {"r²SCAN": -11.5, "HSE06": -12.0, "DD-PBE0": -12.4, "HISS": -13.2, "HSE06, relaxed": -12.0}, "range_in_decades": 1.7, "log10_of_D_at_the_edge": {"r²SCAN": -11.5, "HSE06": -13.1, "DD-PBE0": -22.6, "HISS": -20.8, "HSE06, relaxed": -14.5}}}, "Arrhenius_fit_of_D": {"activation_energy_eV": {"r²SCAN": 1.22, "HSE06": 1.32, "DD-PBE0": 1.42, "HISS": 1.52, "HSE06, relaxed": 1.34}, "log10_of_D0_in_cm²/s": {"r²SCAN": -2.3, "HSE06": -2.1, "DD-PBE0": -1.8, "HISS": -1.7, "HSE06, relaxed": -2.0}}, "notes": ["In the search, the defect was undone at 69 minima of charge +2, and gains of up to 0.36 eV were added back at 23 of all 555. Without that, r²SCAN's barrier in the search would be 1.61 eV and not 1.34.", "Of the minima that the fit picked, 1 was passed over for a likely gain of the film's, which wasn't added back.", "At 2 of the converged sites and tops the run in relaxed HSE06 failed or moved away, so the HSE06 single point stands in, plus the others' mean change on relaxing."], "run_times": ["rough r²SCAN relaxations of a search, in our DFT code, 237 runs (168 atoms): 8 to 48 s each on one H200.", "rough r²SCAN searches for saddles, from guesses or nudged elastic bands, with their descents, in our DFT code, 170 runs (167 atoms): 23 to 167 s each on one H200.", "rough r²SCAN searches for saddles, from guesses or nudged elastic bands, with their descents, in our DFT code, 40 runs (167 atoms): 25 to 113 s each on one H100.", "rough r²SCAN relaxations of a search, in our DFT code, 46 runs (168 atoms): 10 to 31 s each on one H100.", "rough r²SCAN nudged elastic bands with twice the images, and their saddles and descents, in our DFT code, 4 runs (167 atoms): 46 to 115 s each on one H200.", "rough r²SCAN relaxations of a search, in our DFT code, 8 runs (168 atoms): 64 to 413 s each on 8 vCPUs (AMD EPYC, Intel Xeon).", "r²SCAN relaxation and single point, in our DFT code, 4 runs (167 atoms): 14 to 17 s each on one H200.", "single points in HSE06, DD-PBE0, HISS, with the search for lower states, in our DFT code, 18 runs (167 atoms): 40 to 92 s each on one H200.", "HSE06 relaxation and single point, in our DFT code, 6 runs (167 atoms): 21 to 28 s each on one H200.", "the whole cell's rough r²SCAN force constants, by finite differences, in our DFT code, 18 runs (167 atoms): 116 to 264 s each on one H200.", "r²SCAN relaxation and single point, in our DFT code, 3 runs (167 atoms): 13 to 16 s each on one H100.", "HSE06 relaxation and single point, in our DFT code (167 atoms): 27 s on one H100.", "r²SCAN saddle search and single point, in our DFT code, 12 runs (167 atoms): 13 to 23 s each on one H200.", "HSE06 saddle search and single point, in our DFT code, 10 runs (167 atoms): 30 to 74 s each on one H200.", "single points in HSE06, DD-PBE0, HISS, with the search for lower states, in our DFT code, 2 runs (167 atoms): 52 to 72 s each on one H100.", "the whole cell's rough r²SCAN force constants, by finite differences, in our DFT code, 2 runs (167 atoms): 136 to 153 s each on one H100.", "HSE06 saddle search and single point, in our DFT code, 2 runs (167 atoms): 33 to 45 s each on one H100.", "the molecule O₂ in each method, in our DFT code (2 atoms): 46 s on one H200.", "r²SCAN saddle search and single point, in our DFT code (167 atoms): 907 s on 8 vCPUs (Intel Xeon)."]}